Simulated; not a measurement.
{"material": "I4₁/amd TiO₂(101) on F-43m CdSe(110)", "family": "junctions of semiconductors and insulators", "design": {"substrate": "CdSe F-43m", "film": "TiO2 I4_1/amd", "fit": 1}, "method": "One abrupt interface between two stoichiometric slabs in vacuum, at 0 K, with the film strained to the substrate. Indices are on the axes of each space group's standard setting. Each crystal was relaxed beforehand in r²SCAN+rVV10 in VASP. The learned potential PET-MAD ranked its faces and endings, and with D3 chose the arrangement, and but for magnetic metals and some other magnets set the film's thinning and inner displacements and each slab's far face, which DFT holds as they are. r²SCAN+rVV10 in our DFT code (PAW, 480 eV, dipole correction) relaxed up to 6 Å on each side of the interface, and the same atoms of each slab alone, for up to three pairs of endings. The values are those of the pair with the highest work of separation less the cost of its two cuts, which is the potential's less what the bare slabs gain in DFT. Band edges are those of the unstrained bulk crystals in HSE06, plus any spin–orbit shift from r²SCAN in VASP, lined up by the atoms' potentials in each slab's middle, and followed to the interface along any field there.", "check_against_measurements": {"summary": "The valence offsets were compared with published measurements on 103 pairs, whatever face was measured, and the conduction offsets on 40, many of them derived from measured gaps. They were 0.91 and 0.93 eV off (root mean square). Half of the valence offsets were within 0.38 eV, but 19 missed by over 1 eV, and the worst by 3.9 eV. Sorted afterwards, those with a face that is said to be made neutral by a partly filled plane, or with a warning of a field, did no better than predicting no change, and those with a gap of over 6 eV were about 1.2 eV off. The work and the dipole are unchecked. About a fifth of the library was added after this comparison: most of its magnets, ordered alloys and semimetals, every crystal of over 24 atoms, and those with Pr, Nd or a noble gas.", "properties": {"valence offset": {"bar": "missed, with a mean error in a change of 0.92 eV, against a bar of 0.35 and 1.76 for predicting no change", "least_change_taken_as_resolved": "0.95 eV"}, "conduction offset": {"bar": "missed, with a mean error in a change of 0.70 eV, against a bar of 0.35 and 1.42 for predicting no change", "least_change_taken_as_resolved": "0.95 eV"}}}, "known_limit": "Our DFT code often warns that a k-mesh, which is shifted off Γ, lacks the crystal's symmetry. For 107 bulk crystals with that warning, the HSE06 gaps were within 0.1 eV of VASP's. Its effect on the slabs is untested.", "warnings": ["Nothing tests how far the two crystals would react in time, or whether this interface could be grown. Other faces, endings or oxygen contents can give very different values."], "caution": "Some of these results are doubtful; see the notes after them.", "substrate": {"formula": "CdSe", "space_group": "F-43m", "lattice_lengths_A": [6.111, 6.111, 6.111], "face": "(110)", "cells_in_the_ending": 1, "outer_planes_before_relaxing": "CdSe, CdSe at 2.2 Å", "on_the_relaxed_bare_face": "each element's outermost atom lies at a depth of 0.0 Å for Se and 0.7 Å for Cd", "hse06_gap_eV": 1.39, "r2scan_rvv10_gap_without_spin_orbit_coupling_eV": 1.01, "spin_orbit_coupling_included": true, "bare_ionisation_energy_eV": 6.18, "bare_electron_affinity_eV": 4.79}, "film": {"formula": "TiO2", "space_group": "I4_1/amd", "lattice_lengths_A": [3.785, 3.785, 9.516], "face": "(101)", "cells_in_the_ending": 1, "outer_planes_before_relaxing": "O, TiO at 0.8 Å, TiO at 1.5 Å, O at 2.3 Å", "on_the_relaxed_bare_face": "each element's outermost atom lies at a depth of 0.0 Å for O and 0.9 Å for Ti", "note": "The lattice lengths are the unstrained crystal's, and the bare levels the strained film's.", "hse06_gap_eV": 3.59, "r2scan_rvv10_gap_without_spin_orbit_coupling_eV": 2.48, "spin_orbit_coupling_included": false, "bare_ionisation_energy_eV": 8.6, "bare_electron_affinity_eV": 5.01}, "fit": "4 cells of TiO₂(101) on 3 of CdSe(110), with [010] along [1-1-2], in 79.2 Å² and 210 atoms; the film is strained by +3.4% and −1.1% in the plane and −0.9% along its normal", "values": {"valence_offset_eV": -2.43, "conduction_offset_eV": -0.22, "work_of_separation_J_per_m2": 0.33, "shortest_distance_across_A": 2.4, "interface_dipole_eV": -0.01, "alignment": "staggered (type II), with the lower conduction edge in TiO₂ and the higher valence edge in CdSe"}, "standard_errors": {}, "definitions": {"valence_offset_eV": "The film's valence edge less the substrate's.", "conduction_offset_eV": "The film's conduction edge less the substrate's.", "work_of_separation_J_per_m2": "The energy to part the interface into two relaxed slabs, with the film still strained.", "shortest_distance_across_A": "The shortest distance between an atom of the substrate and one of the film.", "interface_dipole_eV": "How far joining raises the film's levels against the substrate's, from where a common vacuum level puts them."}, "search": ["the learned potential PET-MAD, with D3's dispersion, relaxed 32 placings, and has a work of separation of 0.34 J/m² for this one", "CdSe ends, before relaxing and in one cell of its face, in CdSe, CdSe at 2.2 Å", "TiO₂ ends, before relaxing and in one cell of its face, in O, TiO at 0.8 Å, TiO at 1.5 Å, O at 2.3 Å"], "other_endings": [], "bonding": "shortest distance across 2.40 Å (O–Cd, the film's atom first); contacts within 1.17 times their covalent radii and 0.7 Å of both atoms' shortest: O–Cd 1.3 per nm² at 2.40 Å, Ti–Se 2.5 per nm² at 2.71–2.85 Å", "structure": {"cell_A": [[4.321, 6.111, 0.0], [-8.642, 6.111, 0.0], [0.0, 0.0, 57.6]], "symbols": "Cd Se Cd Se Cd Se Cd Se Cd Se Cd Se Cd Se Cd Se Cd Se Cd Se Cd Se Cd Se Cd Se Cd Se Cd Se Cd Se Cd Se Cd Se Cd Se Cd Se Cd Se Cd Se Cd Se Cd Se Cd Se Cd Se Cd Se Cd Se Cd Se Cd Se Cd Se Cd Se Cd Se O Ti O O Ti O O Ti O O Ti O O Ti O O Ti O O Ti O O Ti O O Ti O O Ti O O Ti O O Ti O O Ti O O Ti O O Ti O O Ti O O Ti O O Ti O O Ti O O Ti O O Ti O O Ti O O Ti O O Ti O O Ti O O Ti O O Ti O O Ti O O Ti O O Ti O O Ti O O Ti O O Ti O O Ti O O Ti O O Ti O O Ti O O Ti O O Ti O O Ti O O Ti O O Ti O O Ti O O Ti O O Ti O O Ti O O Ti O O Ti O", "substrate_atoms": 66, "positions_from_the_learned_potential_A": [[-4.32, 6.59, 7.88], [-2.15, 7.8, 7.14], [-2.16, 9.18, 9.37], [-4.32, 10.71, 9.54], [-4.32, 6.15, 11.7], [-2.16, 7.68, 11.61], [-2.16, 9.17, 13.8], [-4.32, 10.69, 13.8], [-4.32, 6.11, 15.96], [-2.16, 7.64, 15.96], [-2.16, 9.17, 18.12], [-4.32, 10.69, 18.12], [-4.32, 6.11, 20.28], [-2.16, 7.64, 20.28], [-2.16, 9.17, 22.44], [-4.32, 10.69, 22.44], [-4.33, 6.08, 24.61], [-2.17, 7.62, 24.57], [-2.12, 9.22, 26.65], [-4.27, 10.69, 26.57], [-4.49, 6.72, 28.27], [-2.34, 7.95, 28.93], [0.0, 0.48, 7.88], [-6.48, 7.8, 7.14], [2.17, 3.07, 9.37], [0.0, 4.6, 9.54], [0.01, 0.04, 11.7], [-6.48, 7.68, 11.61], [2.16, 3.06, 13.8], [-0.0, 4.58, 13.8], [0.0, 0.0, 15.96], [-6.48, 7.64, 15.96], [2.16, 3.06, 18.12], [-0.0, 4.58, 18.12], [-0.0, 0.0, 20.28], [-6.48, 7.64, 20.28], [2.16, 3.06, 22.44], [-0.0, 4.58, 22.44], [-0.02, 0.11, 24.53], [-6.46, 7.68, 24.59], [2.04, 3.31, 26.63], [-0.21, 4.65, 26.86], [-8.3, 6.22, 28.56], [-6.57, 8.07, 28.8], [0.0, 6.59, 7.88], [-2.15, 1.69, 7.14], [-2.16, 3.07, 9.37], [-4.32, 4.6, 9.54], [0.01, 6.15, 11.7], [-2.16, 1.57, 11.61], [-2.16, 3.06, 13.8], [-4.32, 4.58, 13.8], [0.0, 6.11, 15.96], [2.16, 7.64, 15.96], [-2.16, 3.06, 18.12], [-4.32, 4.58, 18.12], [0.0, 6.11, 20.28], [-2.16, 1.53, 20.28], [-2.16, 3.06, 22.44], [-4.32, 4.58, 22.44], [-0.02, 6.08, 24.64], [2.1, 7.68, 24.66], [-2.14, 2.87, 27.03], [-4.26, 4.57, 26.81], [-0.39, 6.24, 29.05], [2.21, 7.03, 28.81], [1.49, 2.67, 50.46], [0.18, 3.6, 49.59], [-1.35, 2.39, 49.81], [-1.47, 4.77, 49.11], [-2.91, 3.49, 49.07], [0.98, 3.04, 48.1], [-2.6, 3.27, 47.03], [1.36, 2.76, 46.21], [-0.08, 1.49, 46.05], [-0.23, 3.89, 45.61], [-1.65, 2.6, 45.44], [-6.39, 8.26, 44.69], [-1.39, 2.4, 43.54], [-2.89, 3.48, 42.78], [-7.55, 6.77, 42.61], [0.95, 3.05, 42.12], [-0.46, 1.76, 41.95], [-1.97, 2.84, 41.2], [-0.21, 1.57, 40.05], [-1.71, 2.64, 39.3], [-0.97, 4.41, 39.13], [-6.51, 8.33, 38.64], [-7.93, 7.04, 38.46], [-0.79, 2.0, 37.71], [-7.67, 6.84, 36.56], [-0.53, 1.81, 35.81], [0.23, 3.56, 35.63], [-2.08, 2.91, 35.22], [-1.37, 4.69, 35.05], [0.42, 1.12, 34.22], [-1.02, 4.43, 33.12], [-7.97, 7.04, 32.27], [1.46, 2.7, 32.13], [-0.82, 2.07, 31.52], [-0.16, 3.87, 31.67], [-1.41, 4.89, 30.72], [-1.75, 7.26, 50.46], [-3.07, 8.18, 49.59], [-4.59, 6.97, 49.81], [-4.71, 9.35, 49.11], [-6.15, 8.07, 49.07], [-2.27, 7.62, 48.1], [-5.84, 7.85, 47.03], [-1.88, 7.35, 46.21], [-3.32, 6.08, 46.05], [-3.47, 8.47, 45.61], [-4.89, 7.18, 45.44], [-0.99, 6.73, 44.69], [-4.63, 6.98, 43.54], [-6.13, 8.06, 42.78], [-2.15, 5.24, 42.61], [-2.29, 7.64, 42.12], [-3.71, 6.35, 41.95], [-5.21, 7.42, 41.2], [-3.45, 6.15, 40.05], [-4.95, 7.23, 39.3], [-4.21, 8.99, 39.13], [-1.11, 6.8, 38.64], [-2.52, 5.51, 38.46], [-4.03, 6.59, 37.71], [-2.27, 5.31, 36.56], [-3.77, 6.39, 35.81], [-3.0, 8.14, 35.62], [-5.33, 7.5, 35.26], [-4.62, 9.26, 35.02], [-2.84, 5.67, 34.2], [-4.32, 8.91, 33.11], [-2.54, 5.52, 32.2], [-1.9, 7.27, 32.24], [-4.13, 6.57, 31.35], [-3.46, 8.45, 31.56], [-4.71, 9.56, 30.79], [3.65, 5.73, 50.46], [2.34, 6.66, 49.59], [0.81, 5.44, 49.81], [0.69, 7.82, 49.11], [-0.75, 6.54, 49.07], [3.14, 6.09, 48.1], [-0.44, 6.33, 47.03], [3.52, 5.82, 46.21], [2.08, 4.55, 46.05], [1.93, 6.94, 45.61], [0.52, 5.65, 45.44], [-4.23, 11.31, 44.69], [0.77, 5.46, 43.54], [-0.73, 6.53, 42.78], [-5.39, 9.83, 42.61], [3.11, 6.11, 42.12], [1.7, 4.82, 41.95], [0.19, 5.9, 41.2], [1.95, 4.62, 40.05], [0.45, 5.7, 39.3], [1.19, 7.46, 39.13], [-4.35, 11.38, 38.64], [-5.77, 10.09, 38.46], [1.37, 5.06, 37.71], [-5.51, 9.9, 36.56], [1.63, 4.86, 35.81], [2.39, 6.62, 35.64], [0.07, 5.96, 35.17], [0.81, 7.74, 35.02], [2.59, 4.2, 34.22], [1.22, 7.57, 33.13], [-5.76, 10.1, 32.2], [3.52, 5.82, 32.21], [1.32, 5.09, 31.44], [1.96, 6.96, 31.55], [0.36, 7.73, 30.87], [-3.91, 4.2, 50.46], [-5.23, 5.13, 49.59], [-2.43, 10.03, 49.81], [-6.87, 6.29, 49.11], [-3.99, 11.13, 49.07], [-4.43, 4.56, 48.1], [-3.68, 10.91, 47.03], [-4.04, 4.29, 46.21], [-1.16, 9.13, 46.05], [-5.63, 5.41, 45.61], [-2.73, 10.24, 45.44], [-3.15, 3.67, 44.69], [-2.47, 10.04, 43.54], [-3.97, 11.12, 42.78], [0.01, 8.3, 42.61], [-4.45, 4.58, 42.12], [-1.54, 9.4, 41.95], [-3.05, 10.48, 41.2], [-1.29, 9.2, 40.05], [-2.79, 10.28, 39.3], [-6.37, 5.94, 39.13], [-3.27, 3.74, 38.64], [-0.36, 8.57, 38.46], [-1.87, 9.64, 37.71], [-0.11, 8.37, 36.56], [-1.61, 9.45, 35.81], [-5.18, 5.09, 35.65], [-3.17, 10.54, 35.15], [-6.75, 6.21, 35.07], [-0.66, 8.77, 34.24], [-6.32, 6.09, 33.19], [-0.43, 8.57, 32.29], [-3.95, 4.22, 32.11], [-1.95, 9.68, 31.65], [-5.62, 5.39, 31.71], [-7.09, 6.09, 30.86]], "relaxed_positions_A": [[-4.32, 6.59, 7.88], [-2.15, 7.8, 7.14], [-2.16, 9.18, 9.37], [-4.32, 10.71, 9.54], [-4.32, 6.15, 11.7], [-2.16, 7.68, 11.61], [-2.16, 9.17, 13.8], [-4.32, 10.69, 13.8], [-4.32, 6.11, 15.96], [-2.16, 7.64, 15.96], [-2.16, 9.17, 18.12], [-4.32, 10.69, 18.12], [-4.32, 6.11, 20.28], [-2.16, 7.64, 20.28], [-2.16, 9.17, 22.44], [-4.32, 10.69, 22.44], [-4.32, 6.06, 24.62], [-2.18, 7.61, 24.57], [-2.13, 9.22, 26.64], [-4.27, 10.7, 26.57], [-4.53, 6.72, 28.28], [-2.37, 7.95, 28.94], [0.0, 0.48, 7.88], [-6.48, 7.8, 7.14], [2.17, 3.07, 9.37], [0.0, 4.6, 9.54], [0.01, 0.04, 11.7], [-6.48, 7.68, 11.61], [2.16, 3.06, 13.8], [0.0, 4.58, 13.8], [0.0, 0.0, 15.96], [-6.48, 7.64, 15.96], [2.16, 3.06, 18.12], [0.0, 4.58, 18.12], [0.0, 0.0, 20.28], [-6.48, 7.64, 20.28], [2.16, 3.06, 22.44], [0.0, 4.58, 22.44], [-0.02, 0.12, 24.51], [-6.45, 7.67, 24.59], [2.04, 3.31, 26.58], [-0.22, 4.65, 26.86], [-8.25, 6.2, 28.59], [-6.59, 8.12, 28.79], [0.0, 6.59, 7.88], [-2.15, 1.69, 7.14], [-2.16, 3.07, 9.37], [-4.32, 4.6, 9.54], [0.01, 6.15, 11.7], [-2.16, 1.57, 11.61], [-2.16, 3.06, 13.8], [-4.32, 4.58, 13.8], [0.0, 6.11, 15.96], [2.16, 7.64, 15.96], [-2.16, 3.06, 18.12], [-4.32, 4.58, 18.12], [0.0, 6.11, 20.28], [-2.16, 1.53, 20.28], [-2.16, 3.06, 22.44], [-4.32, 4.58, 22.44], [-0.03, 6.08, 24.63], [2.1, 7.68, 24.66], [-2.14, 2.86, 27.03], [-4.26, 4.56, 26.84], [-0.4, 6.25, 29.02], [2.22, 7.0, 28.82], [1.52, 2.65, 50.46], [0.21, 3.57, 49.59], [-1.32, 2.36, 49.81], [-1.44, 4.74, 49.11], [-2.88, 3.46, 49.07], [1.01, 3.01, 48.1], [-2.57, 3.24, 47.03], [1.39, 2.74, 46.21], [-0.05, 1.47, 46.05], [-0.2, 3.86, 45.61], [-1.61, 2.57, 45.44], [-6.36, 8.23, 44.69], [-1.36, 2.37, 43.54], [-2.86, 3.45, 42.78], [-7.52, 6.74, 42.62], [0.98, 3.02, 42.13], [-0.43, 1.74, 41.95], [-1.93, 2.81, 41.2], [-0.18, 1.54, 40.05], [-1.68, 2.62, 39.3], [-0.93, 4.38, 39.13], [-6.48, 8.3, 38.64], [-7.89, 7.01, 38.47], [-0.75, 1.98, 37.72], [-7.64, 6.81, 36.56], [-0.5, 1.78, 35.81], [0.25, 3.54, 35.64], [-2.05, 2.89, 35.21], [-1.35, 4.66, 35.03], [0.44, 1.11, 34.23], [-1.03, 4.4, 33.11], [-7.97, 7.04, 32.28], [1.46, 2.69, 32.13], [-0.82, 2.05, 31.51], [-0.17, 3.86, 31.65], [-1.41, 4.9, 30.73], [-1.72, 7.23, 50.46], [-3.03, 8.16, 49.59], [-4.56, 6.94, 49.81], [-4.68, 9.32, 49.11], [-6.12, 8.04, 49.07], [-2.23, 7.59, 48.1], [-5.81, 7.83, 47.03], [-1.85, 7.32, 46.21], [-3.29, 6.05, 46.05], [-3.44, 8.44, 45.61], [-4.85, 7.15, 45.44], [-0.95, 6.7, 44.69], [-4.6, 6.96, 43.54], [-6.1, 8.03, 42.78], [-2.11, 5.22, 42.62], [-2.26, 7.61, 42.13], [-3.67, 6.32, 41.95], [-5.17, 7.4, 41.2], [-3.42, 6.12, 40.05], [-4.92, 7.2, 39.3], [-4.17, 8.96, 39.13], [-1.08, 6.77, 38.64], [-2.49, 5.48, 38.47], [-3.99, 6.56, 37.72], [-2.24, 5.29, 36.56], [-3.74, 6.36, 35.81], [-2.98, 8.12, 35.64], [-5.3, 7.47, 35.25], [-4.58, 9.24, 35.0], [-2.83, 5.66, 34.21], [-4.32, 8.9, 33.1], [-2.54, 5.51, 32.21], [-1.91, 7.27, 32.25], [-4.12, 6.57, 31.35], [-3.46, 8.45, 31.52], [-4.71, 9.56, 30.79], [3.68, 5.7, 50.46], [2.37, 6.63, 49.59], [0.84, 5.42, 49.81], [0.72, 7.8, 49.11], [-0.72, 6.52, 49.07], [3.17, 6.06, 48.1], [-0.41, 6.3, 47.03], [3.55, 5.79, 46.21], [2.11, 4.52, 46.05], [1.96, 6.92, 45.61], [0.55, 5.63, 45.44], [-4.2, 11.29, 44.69], [0.8, 5.43, 43.54], [-0.7, 6.51, 42.78], [-5.35, 9.8, 42.62], [3.14, 6.08, 42.13], [1.73, 4.79, 41.95], [0.23, 5.87, 41.2], [1.98, 4.59, 40.05], [0.48, 5.67, 39.3], [1.23, 7.44, 39.13], [-4.32, 11.36, 38.64], [-5.73, 10.07, 38.47], [1.41, 5.03, 37.72], [-5.48, 9.87, 36.56], [1.66, 4.84, 35.81], [2.41, 6.6, 35.66], [0.1, 5.94, 35.15], [0.84, 7.71, 35.0], [2.61, 4.18, 34.23], [1.23, 7.57, 33.12], [-5.76, 10.1, 32.22], [3.53, 5.81, 32.21], [1.32, 5.08, 31.45], [1.95, 6.94, 31.51], [0.34, 7.71, 30.88], [-3.88, 4.17, 50.46], [-5.19, 5.1, 49.59], [-2.4, 10.0, 49.81], [-6.84, 6.27, 49.11], [-3.96, 11.1, 49.07], [-4.39, 4.54, 48.1], [-3.65, 10.88, 47.03], [-4.01, 4.27, 46.21], [-1.13, 9.11, 46.05], [-5.6, 5.39, 45.61], [-2.69, 10.21, 45.44], [-3.11, 3.65, 44.69], [-2.44, 10.01, 43.54], [-3.94, 11.09, 42.78], [0.05, 8.27, 42.62], [-4.42, 4.55, 42.13], [-1.51, 9.37, 41.95], [-3.01, 10.45, 41.2], [-1.26, 9.18, 40.05], [-2.76, 10.25, 39.3], [-6.33, 5.91, 39.13], [-3.24, 3.72, 38.64], [-0.33, 8.54, 38.47], [-1.83, 9.62, 37.72], [-0.08, 8.34, 36.56], [-1.58, 9.42, 35.81], [-5.16, 5.07, 35.66], [-3.14, 10.51, 35.13], [-6.72, 6.18, 35.06], [-0.64, 8.76, 34.25], [-6.31, 6.08, 33.17], [-0.43, 8.57, 32.29], [-3.95, 4.22, 32.1], [-1.95, 9.67, 31.65], [-5.62, 5.38, 31.69], [-7.09, 6.1, 30.85]], "largest_force_eV_per_A": 0.064}, "notes_on_the_results": {"warnings": ["The slab of TiO₂ carries a field, by which its levels are put 0.19 eV lower at the interface than in its middle. The values are less sure for that."]}, "run_times": ["structure search with the learned potential PET-MAD and D3 (210 atoms): 547 s on 16 vCPUs (AMD EPYC).", "r²SCAN+rVV10 potentials and edges of a bulk crystal in our DFT code, 2 runs (2 to 6 atoms): 6 to 7 s each on 16 vCPUs (Intel Xeon).", "HSE06 band edges of a bulk crystal in our DFT code, 2 runs (2 to 6 atoms): 8 to 11 s each on 16 vCPUs (AMD EPYC, Intel Xeon).", "r²SCAN+rVV10 relaxation of a slab in our DFT code, 3 runs (66 to 210 atoms): 34 to 1,904 s each on 16 vCPUs (AMD EPYC, Intel Xeon).", "r²SCAN+rVV10 single point of a slab in our DFT code, 3 runs (66 to 210 atoms): 54 to 422 s each on 16 vCPUs (AMD EPYC, Intel Xeon)."]}